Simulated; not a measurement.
{"formula": "Sr2ThH8", "space_group": "Immm", "property": "band gap", "method": {"name": "HSE06, without phonons or spin–orbit coupling, but for the values that name the coupling", "program": "dft", "known_error": "In our tests on 150 semiconductors to which it gave 1 to 4 eV, HSE06 missed the measured gap by 0.3 eV on average, and was up to about 1 eV too narrow in ionic ones."}, "notes": ["HSE06's band edges were sought on its k-mesh, at points where the ground state's bands lie at or near their edges, and where its own levels pointed to a narrower gap. So a place that symmetry doesn't fix is usually taken from those bands, and is only rough.", "The change that spin–orbit coupling makes to the gap is from HSE06 made self-consistent with it.", "Coordinates of k are in the reciprocal axes of the conventional cell."], "structure": {"cell": {"a": 3.786, "b": 5.958, "c": 11.697}, "sites": [["Sr", "4i", 0, 0, 0.3221], ["Th", "2a", 0, 0, 0], ["H", "4h", 0, 0.2428, 0.5], ["H", "4j", 0.5, 0, 0.1379], ["H", "8l", 0, 0.2555, 0.148]], "relaxed_in": "r²SCAN", "starting_structure": "a guess, made by putting other elements into another crystal's structure, and relaxing or resizing it with learned potentials"}, "values": {"band_gap_eV": 2.42, "gap_type": "indirect", "valence_top_at": "near k = (0, 0.61, 0)", "conduction_bottom_at": "zone-boundary point k = (0.5, 0, 0.5)", "least_direct_gap_eV": 3.28, "least_direct_gap_at": "zone-boundary point k = (0.5, 0, 0.5)", "band_gap_with_spin_orbit_eV": 2.41, "least_direct_gap_with_spin_orbit_eV": 3.28}, "ground_state": {"method": "r²SCAN", "program": "dft", "energy_above_hull_meV_per_atom": 0, "band_gap_eV": 2.11, "band_gap_with_spin_orbit_eV": 2.1, "magnetic_order": "none"}, "run_times": {"this_property": ["HSE06 single point with band energies, 2 runs (11 atoms): 4 s (36 k-points, bands at 1 k-point) and 6 s (72 k-points, bands at 3 k-points) on 16 vCPUs (AMD EPYC).", "HSE06+SOC single point with band energies (11 atoms, 36 k-points, bands at 1 k-point): 23 s on 16 vCPUs (Intel Xeon).", "Together these used 8.8 vCPU-minutes."]}}